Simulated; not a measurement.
{"formula": "CrV4S8", "space_group": "P6_3/mmc", "property": "phonon spectrum", "method": {"name": "harmonic phonons by finite displacements in r²SCAN", "program": "The DFT code for the forces and phonopy 4.13 for the interpolation, with our own scripts for the force constants and sums", "known_error": "In our tests of r²SCAN on magnetic insulators, mostly with a U, the highest optical frequency at Γ, without any longitudinal shift, was typically 1% from the measured one and at worst 35% (17 crystals), and the entropy, which lacks the spins' part, up to 22% too low (4)."}, "notes": ["The force constants are from frozen waves at 6 distinct wavevectors, on a superlattice that is at least 12 Å across.", "Its magnetic state has less symmetry than its space group, as has any distortion that comes with it, which can split modes, and where it makes two kinds of one named point, the softer is listed.", "The sums over the modes are given whether or not the crystal survives to each temperature, and leave out anharmonicity, thermal expansion and the spins' part.", "An instability between the calculated wavevectors could be missed, as could a weak one to a uniform strain.", "The Debye temperature is that of a Debye spectrum with the same mean frequency, and can lie far from the usual one, which rests on the sound waves.", "The dispersion's lines are in the reciprocal axes of the conventional cell, and run from Γ up to the wave that doubles the primitive cell. A point with * is interpolated, which is least sure for the lowest branches, and can make a real mode imaginary. The moments make some equivalent directions unlike. Each line is only one of those, and its indices don't say which. Without the LO–TO splitting, its longitudinal modes may be too low at ζ = 0, and any interpolated point is less sure.", "The remaining notes are on the crystal's structure and ground state.", "r²SCAN can choose the wrong magnetic order, or give one to a crystal that really has none."], "caution": "Some of these results are doubtful; see the notes after them.", "structure": {"cell": {"a": 6.43, "c": 11.896}, "sites": [["Cr", "2a", 0, 0, 0], ["V", "2b", 0, 0, 0.25], ["V", "6h", 0.4925, 0.985, 0.25], ["S", "4f", "1/3", "2/3", 0.1242], ["S", "12k", 0.1662, 0.3324, 0.6277]], "relaxed_in": "r²SCAN", "starting_structure": "a guess, made by putting other elements into another crystal's structure, and relaxing or resizing it with learned potentials"}, "values": {"has_imaginary_modes": false, "highest_frequency_cm-1": 442, "optical_frequencies_at_gamma_cm-1": [75, 75, 102, 165, 166, 166, 167, 174, 176, 177, 188, 189, 190, 192, 195, 197, 198, 210, 211, 213, 227, 230, 237, 243, 247, 249, 249, 256, 258, 266, 269, 270, 279, 279, 281, 285, 285, 309, 309, 327, 327, 328, 329, 335, 336, 336, 339, 340, 342, 342, 347, 361, 364, 371, 371, 371, 373, 373, 374, 378, 385, 385, 385, 386, 390, 391, 394, 394, 397, 399, 401, 408, 410, 438, 442], "frequencies_at_zone_boundary_cm-1": {"A": [49, 49, 50, 50, 70, 70, 164, 164, 166, 166, 181, 181, 184, 184, 188, 188, 193, 193, 203, 203, 204, 204, 219, 219, 240, 240, 245, 245, 248, 248, 259, 259, 261, 261, 273, 273, 281, 281, 282, 282, 319, 319, 319, 319, 329, 329, 337, 337, 339, 339, 341, 341, 345, 345, 363, 363, 371, 371, 372, 372, 373, 373, 379, 379, 386, 386, 389, 389, 393, 393, 397, 397, 399, 399, 409, 409, 440, 440], "M": [92, 107, 107, 120, 125, 132, 140, 149, 159, 160, 168, 174, 183, 186, 191, 192, 196, 197, 202, 203, 208, 210, 210, 213, 220, 223, 225, 242, 247, 261, 263, 265, 269, 277, 279, 283, 286, 294, 302, 309, 314, 318, 319, 319, 320, 324, 325, 328, 329, 332, 337, 343, 348, 352, 358, 359, 361, 362, 368, 370, 375, 378, 379, 380, 380, 384, 387, 388, 389, 390, 393, 397, 401, 403, 413, 414, 417, 417], "L": [107, 107, 118, 119, 119, 120, 131, 132, 168, 168, 178, 181, 182, 183, 188, 190, 199, 199, 203, 204, 205, 207, 207, 211, 220, 221, 234, 234, 253, 254, 262, 267, 270, 272, 284, 285, 287, 291, 302, 308, 314, 317, 318, 320, 321, 323, 323, 325, 330, 335, 339, 340, 349, 352, 359, 359, 360, 362, 368, 373, 375, 375, 378, 380, 382, 383, 385, 387, 389, 390, 393, 397, 401, 403, 413, 414, 417, 417]}, "dispersion_cm-1": {"(ζ, 0, 0)": {"ζ = 0": [0, 0, 0, 75, 75, 102, 165, 166, 166, 167, 174, 176, 177, 188, 189, 190, 192, 195, 197, 198, 210, 211, 213, 227, 230, 237, 243, 247, 249, 249, 256, 258, 266, 269, 270, 279, 279, 281, 285, 285, 309, 309, 327, 327, 328, 329, 335, 336, 336, 339, 340, 342, 342, 347, 361, 364, 371, 371, 371, 373, 373, 374, 378, 385, 385, 385, 386, 391, 391, 394, 394, 397, 399, 401, 408, 410, 438, 442], "ζ = 1/4*": [56, 62, 89, 95, 97, 115, 155, 156, 162, 169, 172, 173, 186, 186, 187, 192, 196, 197, 199, 200, 206, 207, 207, 221, 221, 232, 234, 251, 254, 260, 261, 263, 266, 269, 272, 277, 281, 288, 290, 299, 311, 316, 322, 326, 327, 327, 328, 329, 333, 337, 337, 343, 348, 351, 361, 364, 366, 367, 369, 371, 372, 374, 376, 380, 382, 382, 387, 390, 390, 392, 394, 396, 400, 401, 412, 414, 428, 433], "ζ = 1/2": [92, 107, 107, 120, 125, 132, 140, 149, 159, 160, 168, 174, 183, 186, 191, 192, 196, 197, 202, 203, 208, 210, 210, 213, 220, 223, 225, 242, 247, 261, 263, 265, 269, 277, 279, 283, 286, 294, 302, 309, 314, 318, 319, 319, 320, 324, 325, 328, 329, 332, 337, 343, 348, 352, 358, 359, 361, 362, 368, 370, 375, 378, 379, 380, 380, 384, 387, 388, 389, 390, 393, 397, 401, 403, 413, 414, 417, 417]}, "(ζ, ζ, 0)": {"ζ = 0": [0, 0, 0, 75, 75, 102, 165, 166, 166, 167, 174, 176, 177, 188, 189, 190, 192, 195, 197, 198, 210, 211, 213, 227, 230, 237, 243, 247, 249, 249, 256, 258, 266, 269, 270, 279, 279, 281, 285, 285, 309, 309, 327, 327, 328, 329, 335, 336, 336, 339, 340, 342, 342, 347, 361, 364, 371, 371, 371, 373, 373, 374, 378, 385, 385, 385, 386, 391, 391, 394, 394, 397, 399, 401, 408, 410, 438, 442], "ζ = 1/3*": [113, 115, 116, 130, 134, 135, 143, 150, 151, 152, 160, 161, 177, 181, 189, 196, 197, 198, 200, 200, 205, 205, 218, 222, 223, 236, 236, 242, 243, 248, 258, 259, 270, 279, 281, 282, 291, 291, 306, 307, 314, 315, 316, 317, 319, 320, 330, 331, 332, 333, 333, 339, 345, 347, 358, 364, 364, 365, 369, 370, 378, 378, 379, 380, 383, 384, 385, 386, 386, 387, 395, 395, 402, 403, 410, 410, 416, 416], "ζ = 1/2": [92, 107, 107, 120, 125, 132, 140, 149, 159, 160, 168, 174, 183, 186, 191, 192, 196, 197, 202, 203, 208, 210, 210, 213, 220, 223, 225, 242, 247, 261, 263, 265, 269, 277, 279, 283, 286, 294, 302, 309, 314, 318, 319, 319, 320, 324, 325, 328, 329, 332, 337, 343, 348, 352, 358, 359, 361, 362, 368, 370, 375, 378, 379, 380, 380, 384, 387, 388, 389, 390, 393, 397, 401, 403, 413, 414, 417, 417]}, "(0, 0, ζ)": {"ζ = 0": [0, 0, 0, 75, 75, 102, 165, 166, 166, 167, 174, 176, 177, 188, 189, 190, 192, 195, 197, 198, 210, 211, 213, 227, 230, 237, 243, 247, 249, 249, 256, 258, 266, 269, 270, 279, 279, 281, 285, 285, 309, 309, 327, 327, 328, 329, 335, 336, 336, 339, 340, 342, 342, 347, 361, 364, 371, 371, 371, 373, 373, 374, 378, 385, 385, 385, 386, 391, 391, 394, 394, 397, 399, 401, 408, 410, 438, 442], "ζ = 1/4*": [26, 26, 38, 68, 68, 93, 164, 165, 166, 166, 177, 179, 180, 186, 189, 190, 191, 196, 198, 199, 208, 209, 215, 223, 234, 239, 245, 245, 248, 249, 257, 258, 265, 266, 268, 278, 280, 280, 284, 284, 312, 312, 325, 325, 328, 329, 336, 336, 337, 340, 340, 342, 343, 346, 362, 363, 371, 371, 371, 373, 373, 374, 378, 382, 385, 386, 387, 390, 391, 394, 395, 397, 399, 400, 408, 410, 439, 442], "ζ = 1/2": [49, 49, 50, 50, 70, 70, 164, 164, 166, 166, 181, 181, 184, 184, 188, 188, 193, 193, 203, 203, 204, 204, 219, 219, 240, 240, 245, 245, 248, 248, 259, 259, 261, 261, 273, 273, 281, 281, 282, 282, 319, 319, 319, 319, 329, 329, 337, 337, 339, 339, 341, 341, 345, 345, 363, 363, 371, 371, 372, 372, 373, 373, 379, 379, 386, 386, 389, 389, 393, 393, 397, 397, 399, 399, 409, 409, 440, 440]}}, "density_of_states": {"bin_width_cm-1": 25, "percent_of_modes": [0, 0, 1, 2, 2, 3, 6, 9, 8, 5, 7, 6, 8, 10, 10, 14, 6, 1]}, "mean_frequency_cm-1": 283, "mean_frequency_by_element_cm-1": {"Cr": 225, "V": 275, "S": 294}, "debye_temperature_of_the_mean_frequency_K": 543, "widest_gap_cm-1": 0, "zero_point_energy_meV_per_atom": 52.7, "vibrational_free_energy_meV_per_atom": {"50 K": 53, "100 K": 51, "200 K": 42, "298 K": 25, "600 K": -68, "1000 K": -249}, "vibrational_entropy_J_per_K_mol_atoms": {"50 K": 0.8, "100 K": 4.1, "200 K": 13.2, "298 K": 21.0, "600 K": 36.9, "1000 K": 49.4}, "isochoric_heat_capacity_J_per_K_mol_atoms": {"50 K": 2.1, "100 K": 8.4, "200 K": 17.6, "298 K": 21.2, "600 K": 23.9, "1000 K": 24.6}, "isochoric_specific_heat_at_298_K_J_per_g_K": 0.537, "mean_on_site_force_constant_N_per_m": {"Cr": 172, "V": 261, "S": 178}, "rms_displacement_along_one_axis_at_298_K_Å": {"Cr": 0.069, "V": 0.066, "S": 0.072}, "rms_displacement_along_one_axis_at_0_K_Å": {"Cr": 0.041, "V": 0.039, "S": 0.046}, "rms_displacement_by_axis_at_298_K_Å": {"Cr": {"c": 0.063, "perpendicular to c": 0.072}, "V": {"c": 0.07, "perpendicular to c": 0.064}, "S": {"c": 0.074, "perpendicular to c": 0.072}}}, "ground_state": {"method": "r²SCAN", "program": "dft", "energy_above_hull_meV_per_atom": 44, "magnetic_order": "antiferromagnetic"}, "notes_on_the_results": {"notes": ["Those differ slightly, which adds to the error of any difference between the runs, and can by itself fail a check.", "With so small a gap the electrons are smeared by 0.15 eV, as a metal's are, which can put some of them across it.", "The band gap in r²SCAN is too small for Born charges, so the LO–TO splitting is left out near Γ, and the top of each band of modes may be too low. So may the highest frequency, and any gap between the bands may be too wide or not be real.", "The zone's boundary is listed only where a wave doubles the cell. The softest mode there has 51% of its kinetic energy on S and 42% on V, and moves the atoms mostly perpendicular to c.", "The spectrum has no gap wider than 6 cm⁻¹.", "The forces are those of its calculated antiferromagnetic order at 0 K.", "The remaining notes are on the crystal's structure and ground state.", "In its magnetic order, a distortion shifts atoms by up to 0.03 Å, which is averaged out in the structure that is given.", "Calculated moments can open a gap as narrow as this crystal's in one that is really a metal, as r²SCAN's do in TaSe₂, though a real gap may also be wider."]}, "run_times": {"this_property": ["r²SCAN single point, 151 runs (spin-polarised): from 1.9 min (52 atoms, 64 k-points) to 11 min (104 atoms, 32 k-points) on 16 vCPUs (AMD EPYC), summing to 16 h.", "r²SCAN single point, 38 runs (104 atoms, 32 k-points, spin-polarised): 1.8 to 2.7 h each on 16 vCPUs (AMD EPYC), summing to 85 h.", "phonopy, phonon spectrum and thermal properties from given force constants (26 atoms): 2 s on 4 vCPUs (AMD EPYC).", "phonopy, phonon density of states from given force constants (26 atoms): 1 s on 4 vCPUs (AMD EPYC).", "phonopy, phonon dispersion from given force constants (26 atoms): 2 s on 4 vCPUs (AMD EPYC).", "Together these used 1625 vCPU-hours."]}}